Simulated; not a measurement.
{"formula": "Sc5In2Te2", "space_group": "Cmce", "property": "plasma frequency and Fermi velocity", "method": {"name": "r²SCAN", "program": "The DFT code and BoltzTraP2 26.3.1", "known_error": "In our tests on 28 metals, its plasma frequencies missed the measured ones by 13% in the median and were mostly too high, most of all in the magnets Fe and FeSn, at 1.7 and 2.6 times the measured."}, "notes": ["BoltzTraP2 interpolated the bands from 4048 irreducible k-points. The sums over the Fermi surface are at 300 K, without spin–orbit coupling. The plasma frequency is Drude's, unscreened. All electrons are taken to have one mean free path λ, which isn't calculated. Correlations that make electrons heavier are left out.", "These are the figures of the magnetic order that is given, and can change much with that order.", "The remaining notes are on the crystal's structure and ground state.", "r²SCAN can give a metal moments that are too large, or that the real one lacks, and can choose the wrong order."], "structure": {"cell": {"a": 14.63, "b": 7.7, "c": 7.691}, "sites": [["Sc", "4a", 0, 0, 0], ["Sc", "16g", 0.134, 0.1658, 0.3327], ["In", "8f", 0, 0.1329, 0.6313], ["Te", "8d", 0.2039, 0, 0]], "relaxed_in": "r²SCAN", "starting_structure": "a guess, made by putting other elements into another crystal's structure, and relaxing or resizing it with learned potentials"}, "values": {"plasma_frequency_eV": 1.43, "rms_fermi_velocity_1e5_m_per_s": 2.12, "resistivity_times_mean_free_path_1e-16_ohm_m2": 54.3, "lowest_plasma_frequency_eV": 1.43, "highest_plasma_frequency_eV": 1.44, "resistivity_times_mean_free_path_along_best_axis_1e-16_ohm_m2": 51.8, "resistivity_times_mean_free_path_along_worst_axis_1e-16_ohm_m2": 56.0, "spin_polarisation_of_current_percent": 100}, "ground_state": {"method": "r²SCAN", "program": "dft", "energy_above_hull_meV_per_atom": 8, "magnetic_order": "ferromagnetic"}, "notes_on_the_results": {"notes": ["The plasma frequency is 1.44 eV along c, 1.44 along b and 1.43 along a, with a root mean square of 1.43.", "The resistivity times λ is 51.8 × 10⁻¹⁶ Ω m² along b, 55.4 along a and 56.0 along c, with a harmonic mean of 54.3.", "The mean plasma frequency is 1.43 eV for the majority spin and 0.07 eV for the minority spin, which add in squares. In these sums the two spins have 0.42 and 0.00 states per eV and atom. With one relaxation time, the current's spin polarisation is 100%, in favour of the majority spin."]}, "run_times": {"this_property": ["r²SCAN single point with band energies, 18 runs (18 atoms, 200 k-points, spin-polarised): from 54 s (bands at 42 k-points) to 4.1 min (bands at 675 k-points) on 16 vCPUs (AMD EPYC), summing to 44 min.", "BoltzTraP2, band interpolation and Boltzmann transport, 5 runs (18 atoms, 16 bands): from 4 s (42 irreducible k-points) to 17 s (1,503 irreducible k-points) on 4 vCPUs (AMD EPYC), summing to 34 s.", "BoltzTraP2, band interpolation and Boltzmann transport (18 atoms, 16 bands, 4,048 irreducible k-points): 77 s on 32 vCPUs (AMD EPYC).", "Together these used 13 vCPU-hours."]}}